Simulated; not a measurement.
{"formula": "AgSiP", "space_group": "R3m", "property": "electric field gradients and quadrupole couplings", "method": {"name": "r²SCAN", "program": "dft", "known_error": "In our tests on 74 crystals, 83 quadrupole couplings of various elements lay typically 10% from the measured ones, and within 25% four times in five, though small ones can be far off."}, "notes": ["The gradients are for atoms at rest. Vzz is the tensor's principal value of largest size."], "structure": {"cell": {"a": 3.481, "c": 17.728}, "sites": [["Ag", "3a", 0, 0, 0], ["Si", "3a", 0, 0, 0.1365], ["P", "3a", 0, 0, 0.8626]], "relaxed_in": "r²SCAN", "starting_structure": "a guess, made by putting other elements into another crystal's structure, and relaxing or resizing it with learned potentials"}, "values": {"sites": {"Ag": {"Vzz_1e21_V_per_m2": -23.5, "asymmetry": 0.0, "Vzz_axis": "along c (along its bonds to P and Si)"}, "Si": {"Vzz_1e21_V_per_m2": -4.43, "asymmetry": 0.0}, "P": {"Vzz_1e21_V_per_m2": -2.5, "asymmetry": 0.0}}}, "ground_state": {"method": "r²SCAN", "program": "dft", "energy_above_hull_meV_per_atom": 57, "magnetic_order": "none"}, "notes_on_the_results": {"notes": ["By Löwdin's projections, Ag's d orbitals hold 9.83 electrons, and dxy + dx²−y² − (dxz + dyz)/2 − dz² is +0.12, with z along the axis of Vzz. These counts move charge from anions to cations, so they compare only between sites with like neighbours, and to about 0.03 electron. A positive imbalance makes Vzz more positive, but uneven p orbitals, which aren't counted, often outweigh it.", "The remaining notes are on the crystal's structure and ground state.", "At its size, the gap in r²SCAN is typically 20 to 40% too narrow, by our tests, and can be under half the real one."]}, "run_times": {"this_property": ["r²SCAN single point with electric field gradients (3 atoms, 784 k-points): 6 s on 4 vCPUs (AMD EPYC).", "r²SCAN single point (3 atoms, 784 k-points): 6 s on 4 vCPUs (AMD EPYC).", "Together these used 48 vCPU-seconds."]}}